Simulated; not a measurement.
{"formula": "Y2Zn2In3", "space_group": "Cmcm", "property": "plasma frequency and Fermi velocity", "method": {"name": "r²SCAN", "program": "The DFT code and BoltzTraP2 26.3.1", "known_error": "In our tests on 28 metals, its plasma frequencies missed the measured ones by 13% in the median and were mostly too high, most of all in the magnets Fe and FeSn, at 1.7 and 2.6 times the measured."}, "notes": ["BoltzTraP2 interpolated the bands from 288 irreducible k-points. The sums over the Fermi surface are at 300 K, without spin–orbit coupling. The plasma frequency is Drude's, unscreened. All electrons are taken to have one mean free path λ, which isn't calculated. Correlations that make electrons heavier are left out."], "structure": {"cell": {"a": 4.518, "b": 19.822, "c": 7.219}, "sites": [["Y", "4c", 0, 0.0449, 0.25], ["Y", "4c", 0, 0.8401, 0.25], ["Zn", "8f", 0, 0.3092, 0.5609], ["In", "4c", 0, 0.2209, 0.25], ["In", "8f", 0, 0.4339, 0.0586]], "relaxed_in": "r²SCAN", "starting_structure": "a guess, made by putting other elements into a known structure and scaling its cell"}, "values": {"plasma_frequency_eV": 3.01, "rms_fermi_velocity_1e5_m_per_s": 5.57, "resistivity_times_mean_free_path_1e-16_ohm_m2": 32.8, "lowest_plasma_frequency_eV": 2.14, "highest_plasma_frequency_eV": 4.15, "resistivity_times_mean_free_path_along_best_axis_1e-16_ohm_m2": 17.9, "resistivity_times_mean_free_path_along_worst_axis_1e-16_ohm_m2": 56.6}, "ground_state": {"method": "r²SCAN", "program": "dft", "energy_above_hull_meV_per_atom": 82, "magnetic_order": "none"}, "notes_on_the_results": {"notes": ["The plasma frequency is 4.15 eV along a, 2.30 along b and 2.14 along c, with a root mean square of 3.01. On their own k-mesh, these sums have 0.26 states per eV and atom at the Fermi level.", "The resistivity times λ is 17.9 × 10⁻¹⁶ Ω m² along a, 56.0 along c and 56.6 along b, with a harmonic mean of 32.8."]}, "run_times": {"this_property": ["r²SCAN single point with band energies, 5 runs (14 atoms, 162 k-points): from 11 s (bands at 51 k-points) to 38 s (bands at 320 k-points) on 16 vCPUs (AMD EPYC), summing to 1.9 min.", "BoltzTraP2, band interpolation and Boltzmann transport, 3 runs (14 atoms, 8 bands): from 4 s (51 irreducible k-points) to 6 s (288 irreducible k-points) on 4 vCPUs (AMD EPYC), summing to 14 s.", "Together these used 32 vCPU-minutes."]}}